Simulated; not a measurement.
{"material": "P-62m Pd₂Si(10-10) on Fm-3m PbS(100)", "family": "metals on semiconductors and insulators", "design": {"substrate": "PbS", "film": "Pd2Si", "fit": 1}, "method": "One abrupt interface between two stoichiometric slabs in vacuum, at 0 K, with the film strained to the substrate. Indices are on the axes of each space group's standard setting. Each crystal was relaxed beforehand in r²SCAN+rVV10 in VASP. The learned potential PET-MAD ranked its faces and endings, and with D3 chose the arrangement, and but for magnetic metals and some other magnets set the film's thinning and inner displacements and each slab's far face, which DFT holds as they are. r²SCAN+rVV10 in our DFT code (PAW, 480 eV, dipole correction) relaxed up to 6 Å on each side of the interface, and the same atoms of each slab alone, for up to three pairs of endings. The values are those of the pair with the highest work of separation less the cost of its two cuts, which is the potential's less what the bare slabs gain in DFT. Band edges are those of the unstrained bulk crystals in HSE06, plus any spin–orbit shift, lined up by the atoms' potentials in each slab's middle, and followed to the interface along any field there. The spin–orbit shifts of PbS are HSE06's own, on that build. They're how far the whole zone's edges move, against the mean potential, when the coupling is turned on.", "check_against_measurements": {"summary": "The barriers were compared with published measurements on 249 pairs, whatever face was measured and with a pair's two barriers related by its measured gap, and were 0.45 eV off for electrons and 0.53 for holes (root mean square), with the largest misses on wide gaps. Their differences between two substrates under one metal beat predicting none, though for electrons only narrowly without the gaps of over 5 eV, but those between two metals on one substrate didn't: they were 0.44 eV off against 0.38, though 70% of those measured at 0.2 eV or more had the right sign. The works were compared with those of 62 pairs, mostly from liquid drops on ceramics or glass and then raised by 28% (the median by which the solid metals' calculated surface energies exceed their liquids' measured surface tensions), and were 0.76 J/m² too high on average, most of all on nitrides, SiC and diamond, and their differences were worse than predicting none (1.04 against 0.54 J/m²). The dipole is unchecked. Where two metals' barriers were calculated to differ by 0.65 eV or more, the measured difference was typically a third of that, so a ranking of metals is the calculation's, and may not hold in real contacts. The 25 electron barriers that were calculated at 0.6 eV or less, with 1.5 eV or more for holes, were 0.5 eV too low on average. About a fifth of the library was added after this comparison: most of its magnets, ordered alloys and semimetals, every crystal of over 24 atoms, and those with Pr, Nd or a noble gas. Eleven electron barriers with those metals, seven of them Cr's, were then 0.77 eV off, or 0.43 without Cr on BN, which was 2.2 eV too low. Three more were stopped unfinished.", "properties": {"electron barrier": {"bar": "missed, with an error in a change of substrate of 0.63 eV, against a bar of 0.40 and 1.31 for predicting no change", "least_change_taken_as_resolved": "0.65 eV"}, "hole barrier": {"bar": "missed, with an error in a change of substrate of 0.80 eV, against a bar of 0.40 and 1.71 for predicting no change", "least_change_taken_as_resolved": "0.8 eV"}}, "failed": {"a barrier's change between two metals on one substrate": "an error of 0.44 eV, against a bar of 0.40 and 0.38 for predicting no change", "work of separation": "an error in a change of 1.04 J/m², against a bar of 0.45 and 0.54 for predicting no change"}}, "known_limit": "Against measurements of liquid metals on crystals with a gap, this method's works of separation did worse than predicting no change. They are those of ideal, clean faces, and can be many times the measured ones, above all on diamond, SiC and nitrides. Our DFT code often warns that a k-mesh, which is shifted off Γ, lacks the crystal's symmetry. For 107 bulk crystals with that warning, the HSE06 gaps were within 0.1 eV of VASP's. Its effect on the slabs is untested.", "warnings": ["Nothing tests how far the two crystals would react in time, or whether this interface could be grown. Other faces, endings or oxygen contents can give very different values."], "caution": "Some of these results are doubtful; see the notes after them.", "substrate": {"formula": "PbS", "space_group": "Fm-3m", "lattice_lengths_A": [5.944, 5.944, 5.944], "face": "(100)", "cells_in_the_ending": 1, "outer_planes_before_relaxing": "PbS, PbS at 3.0 Å", "on_the_relaxed_bare_face": "each element's outermost atom lies at a depth of 0.0 Å for Pb and 0.0 Å for S", "hse06_gap_eV": 0.3, "r2scan_rvv10_gap_without_spin_orbit_coupling_eV": 0.59, "spin_orbit_coupling_included": true, "bare_ionisation_energy_eV": 4.4, "bare_electron_affinity_eV": 4.1}, "film": {"formula": "Pd2Si", "space_group": "P-62m", "lattice_lengths_A": [6.466, 6.466, 3.492], "face": "(10-10)", "cells_in_the_ending": 1, "outer_planes_before_relaxing": "Pd, Si at 0.3 Å, Pd at 0.7 Å, Pd₂Si at 2.2 Å", "on_the_relaxed_bare_face": "each element's outermost atom lies at a depth of 0.0 Å for Pd and 0.3 Å for Si", "note": "The lattice lengths are the unstrained crystal's, and the bare levels the strained film's.", "bare_work_function_eV": 4.8}, "fit": "4 cells of Pd₂Si(10-10) on 5 of PbS(100), with [1-21-6] along [01-3], in 88.3 Å² and 188 atoms; the film is strained by +2.8% and −4.8% in the plane and +1.7% along its normal", "values": {"electron_barrier_eV": null, "hole_barrier_eV": null, "work_of_separation_J_per_m2": null, "shortest_distance_across_A": 2.32, "interface_dipole_eV": null}, "standard_errors": {"work_of_separation_J_per_m2": null, "electron_barrier_eV": null, "hole_barrier_eV": null, "interface_dipole_eV": null, "shortest_distance_across_A": 0.03}, "definitions": {"electron_barrier_eV": "The substrate's conduction edge less the Fermi level.", "hole_barrier_eV": "The Fermi level less the substrate's valence edge.", "work_of_separation_J_per_m2": "The energy to part the interface into two relaxed slabs, with the film still strained.", "shortest_distance_across_A": "The shortest distance between an atom of the substrate and one of the film.", "interface_dipole_eV": "How far joining raises the film's levels against the substrate's, from where a common vacuum level puts them.", "standard_errors": "Rough allowances for tied endings, a field in a slab, charge in r²SCAN's bands or a semimetal's gap on the k-mesh. They aren't statistical, and leave out the method's own error."}, "search": ["PbS ends, before relaxing and in one cell of its face, in PbS, PbS at 3.0 Å", "Pd₂Si ends, before relaxing and in one cell of its face, in Pd, Si at 0.3 Å, Pd at 0.7 Å, Pd₂Si at 2.2 Å"], "other_endings": null, "bonding": "shortest distance across 2.32 Å (Si–S, the film's atom first); contacts within 1.17 times their covalent radii and 0.7 Å of both atoms' shortest: Si–S 2.3 per nm² at 2.32–2.36 Å, Pd–S 5.7 per nm² at 2.51–2.73 Å, Pd–Pb 6.8 per nm² at 2.72–3.14 Å, Si–Pb 2.3 per nm² at 2.98 Å", "structure": {"cell_A": [[4.203, 8.407, 0.0], [-8.407, 4.203, 0.0], [0.0, 0.0, 51.84]], "symbols": "Pb S Pb S Pb S Pb S Pb S Pb S Pb S Pb S Pb S Pb S Pb S Pb S Pb S Pb S Pb S Pb S Pb S Pb S Pb S Pb S Pb S Pb S Pb S Pb S Pb S Pb S Pb S Pb S Pb S Pb S Pb S Pb S Pb S Pb S Pb S Pb S Pb S Pb S Pb S Pb S Pd Si Pd Pd Pd Si Pd Si Pd Pd Si Pd Pd Pd Si Pd Si Pd Pd Si Pd Pd Pd Si Pd Si Pd Pd Si Pd Pd Pd Si Pd Si Pd Pd Si Pd Pd Pd Si Pd Si Pd Pd Si Pd Pd Pd Si Pd Si Pd Pd Si Pd Pd Pd Si Pd Si Pd Pd Si Pd Pd Pd Si Pd Si Pd Pd Si Pd Pd Pd Si Pd Si Pd Pd Si Pd Pd Pd Si Pd Si Pd Pd Si Pd Pd Pd Si Pd Si Pd Pd Si Pd Pd Pd Si Pd Si Pd", "substrate_atoms": 80, "positions_from_the_learned_potential_A": [[-2.1, 6.31, 6.54], [-4.2, 4.21, 6.58], [-4.2, 4.2, 9.36], [-2.1, 6.3, 9.31], [-2.1, 6.3, 12.47], [-4.2, 4.2, 12.47], [-4.2, 4.2, 15.44], [-2.1, 6.3, 15.44], [-2.1, 6.3, 18.41], [-4.2, 4.2, 18.41], [-4.2, 4.2, 21.38], [-2.1, 6.3, 21.38], [-2.09, 6.26, 24.35], [-4.22, 4.2, 24.25], [-4.23, 4.09, 27.26], [-2.2, 6.21, 27.3], [-2.1, 10.51, 6.54], [-4.2, 8.41, 6.58], [-4.2, 8.4, 9.36], [-2.1, 10.51, 9.31], [-2.1, 10.51, 12.47], [-4.2, 8.41, 12.47], [-4.2, 8.41, 15.44], [-2.1, 10.51, 15.44], [-2.1, 10.51, 18.41], [-4.2, 8.41, 18.41], [-4.2, 8.41, 21.38], [-2.1, 10.51, 21.38], [-2.11, 10.5, 24.37], [-4.21, 8.4, 24.28], [-4.1, 8.41, 27.26], [-2.19, 10.46, 27.42], [-6.3, 6.31, 6.54], [-8.4, 4.21, 6.58], [-4.2, 12.61, 9.36], [-6.3, 6.3, 9.31], [-6.3, 6.3, 12.47], [0.0, 0.0, 12.47], [0.0, 0.0, 15.44], [-6.3, 6.3, 15.44], [-6.3, 6.3, 18.41], [0.0, 0.0, 18.41], [0.0, 0.0, 21.38], [-6.3, 6.3, 21.38], [-6.33, 6.3, 24.24], [-8.39, 4.2, 24.27], [-8.3, 4.29, 27.43], [-6.27, 6.26, 27.95], [2.11, 6.31, 6.54], [0.01, 4.21, 6.58], [0.0, 4.2, 9.36], [2.11, 6.3, 9.31], [2.1, 6.3, 12.47], [0.0, 4.2, 12.47], [0.0, 4.2, 15.44], [2.1, 6.3, 15.44], [2.1, 6.3, 18.41], [0.0, 4.2, 18.41], [0.0, 4.2, 21.38], [2.1, 6.3, 21.38], [2.06, 6.31, 24.28], [0.04, 4.21, 24.29], [-0.17, 4.09, 27.6], [2.09, 6.34, 27.82], [-2.1, 2.1, 6.54], [0.01, 8.41, 6.58], [0.0, 8.4, 9.36], [-2.1, 2.1, 9.31], [-2.1, 2.1, 12.47], [0.0, 8.41, 12.47], [0.0, 8.41, 15.44], [-2.1, 2.1, 15.44], [-2.1, 2.1, 18.41], [0.0, 8.41, 18.41], [0.0, 8.41, 21.38], [-2.1, 2.1, 21.38], [-2.1, 2.08, 24.33], [0.0, 8.38, 24.32], [-0.14, 8.31, 27.49], [-2.16, 2.09, 27.21], [-2.07, 2.36, 45.3], [1.04, 8.65, 44.99], [-1.27, 7.88, 44.82], [-0.17, 10.0, 43.23], [2.56, 9.16, 43.1], [-2.59, 9.19, 43.31], [-1.25, 7.89, 41.71], [1.03, 8.65, 41.3], [-1.7, 2.48, 40.93], [-0.71, 9.82, 39.77], [-0.01, 1.29, 39.44], [1.89, 8.93, 39.06], [-1.21, 2.64, 37.54], [-0.65, 8.08, 37.54], [0.51, 10.23, 37.54], [1.89, 8.93, 36.01], [-2.11, 7.6, 35.64], [-0.71, 9.82, 35.31], [-1.71, 2.49, 34.14], [1.03, 8.64, 33.79], [-1.23, 7.91, 33.35], [-0.21, 10.1, 31.9], [2.52, 9.15, 32.0], [-2.64, 9.24, 31.85], [-1.33, 7.95, 30.31], [0.94, 8.74, 30.21], [-2.02, 2.36, 29.7], [3.18, 7.61, 45.3], [2.09, 5.5, 44.99], [-0.21, 4.73, 44.82], [0.88, 6.85, 43.23], [-4.79, 10.21, 43.1], [-1.54, 6.04, 43.31], [-0.2, 4.73, 41.71], [2.09, 5.5, 41.3], [3.55, 7.74, 40.93], [0.34, 6.67, 39.77], [-3.16, 10.75, 39.44], [-5.47, 9.98, 39.06], [-4.36, 12.09, 37.54], [0.4, 4.93, 37.54], [1.57, 7.07, 37.54], [-5.47, 9.99, 36.01], [-1.06, 4.45, 35.64], [0.34, 6.67, 35.31], [3.55, 7.75, 34.17], [2.08, 5.49, 33.78], [-0.15, 4.69, 33.33], [0.87, 6.84, 31.77], [-4.86, 10.25, 31.99], [-1.5, 6.06, 31.82], [-0.23, 4.68, 30.31], [2.04, 5.48, 29.98], [3.14, 7.66, 29.79], [-4.17, 8.66, 45.3], [-5.26, 6.55, 44.99], [-7.57, 5.78, 44.82], [-6.48, 7.9, 43.23], [-3.74, 7.06, 43.1], [-0.49, 2.89, 43.31], [-7.56, 5.79, 41.71], [-5.27, 6.55, 41.3], [-3.8, 8.79, 40.93], [1.39, 3.51, 39.77], [-2.11, 7.6, 39.44], [-4.42, 6.83, 39.06], [-3.31, 8.94, 37.54], [-6.95, 5.98, 37.54], [-5.79, 8.12, 37.54], [-4.42, 6.83, 36.01], [-0.01, 1.29, 35.64], [1.39, 3.51, 35.31], [-3.81, 8.78, 34.11], [-5.29, 6.55, 33.77], [-7.56, 5.77, 33.34], [-6.42, 7.81, 31.75], [-3.71, 6.93, 32.0], [-0.5, 2.82, 31.78], [-7.62, 5.75, 30.14], [-5.2, 6.47, 29.97], [-4.19, 8.64, 29.95], [-3.12, 5.51, 45.3], [-4.21, 3.4, 44.99], [-2.32, 11.04, 44.82], [-5.43, 4.74, 43.23], [-2.69, 3.9, 43.1], [-7.85, 3.94, 43.31], [-2.31, 11.04, 41.71], [-4.22, 3.4, 41.3], [-2.75, 5.63, 40.93], [-5.97, 4.57, 39.77], [-1.06, 4.45, 39.44], [-3.36, 3.68, 39.06], [-2.26, 5.79, 37.54], [-1.7, 11.24, 37.54], [-4.74, 4.97, 37.54], [-3.36, 3.68, 36.01], [-3.16, 10.75, 35.64], [-5.97, 4.57, 35.31], [-2.67, 5.63, 34.19], [-4.23, 3.47, 33.77], [-2.33, 11.1, 33.37], [-5.48, 4.73, 31.74], [-2.69, 3.95, 31.94], [-3.64, 12.33, 31.68], [-2.32, 10.97, 30.06], [-4.2, 3.46, 30.13], [-2.94, 5.6, 29.64]], "relaxed_positions_A": [[-2.1, 6.31, 6.54], [-4.2, 4.21, 6.58], [-4.2, 4.2, 9.36], [-2.1, 6.3, 9.31], [-2.1, 6.3, 12.47], [-4.2, 4.2, 12.47], [-4.2, 4.2, 15.44], [-2.1, 6.3, 15.44], [-2.1, 6.3, 18.41], [-4.2, 4.2, 18.41], [-4.2, 4.2, 21.38], [-2.1, 6.3, 21.38], [-2.08, 6.26, 24.34], [-4.24, 4.19, 24.24], [-4.21, 4.11, 27.25], [-2.19, 6.22, 27.35], [-2.1, 10.51, 6.54], [-4.2, 8.41, 6.58], [-4.2, 8.4, 9.36], [-2.1, 10.51, 9.31], [-2.1, 10.51, 12.47], [-4.2, 8.41, 12.47], [-4.2, 8.41, 15.44], [-2.1, 10.51, 15.44], [-2.1, 10.51, 18.41], [-4.2, 8.41, 18.41], [-4.2, 8.41, 21.38], [-2.1, 10.51, 21.38], [-2.1, 10.52, 24.35], [-4.22, 8.4, 24.32], [-4.06, 8.42, 27.24], [-2.14, 10.49, 27.42], [-6.3, 6.31, 6.54], [-8.4, 4.21, 6.58], [-4.2, 12.61, 9.36], [-6.3, 6.3, 9.31], [-6.3, 6.3, 12.47], [0.0, 0.0, 12.47], [0.0, 0.0, 15.44], [-6.3, 6.3, 15.44], [-6.3, 6.3, 18.41], [0.0, 0.0, 18.41], [0.0, 0.0, 21.38], [-6.3, 6.3, 21.38], [-6.34, 6.3, 24.26], [-8.41, 4.2, 24.24], [-8.31, 4.27, 27.43], [-6.27, 6.27, 27.85], [2.11, 6.31, 6.54], [0.01, 4.21, 6.58], [0.0, 4.2, 9.36], [2.11, 6.3, 9.31], [2.1, 6.3, 12.47], [0.0, 4.2, 12.47], [0.0, 4.2, 15.44], [2.1, 6.3, 15.44], [2.1, 6.3, 18.41], [0.0, 4.2, 18.41], [0.0, 4.2, 21.38], [2.1, 6.3, 21.38], [2.06, 6.3, 24.28], [0.02, 4.21, 24.27], [-0.2, 4.07, 27.62], [2.1, 6.31, 27.79], [-2.1, 2.1, 6.54], [0.01, 8.41, 6.58], [0.0, 8.4, 9.36], [-2.1, 2.1, 9.31], [-2.1, 2.1, 12.47], [0.0, 8.41, 12.47], [0.0, 8.41, 15.44], [-2.1, 2.1, 15.44], [-2.1, 2.1, 18.41], [0.0, 8.41, 18.41], [0.0, 8.41, 21.38], [-2.1, 2.1, 21.38], [-2.1, 2.07, 24.31], [-0.0, 8.39, 24.33], [-0.1, 8.32, 27.48], [-2.17, 2.07, 27.19], [-2.06, 2.37, 45.3], [1.05, 8.66, 44.99], [-1.25, 7.9, 44.82], [-0.16, 10.01, 43.23], [2.58, 9.17, 43.1], [-2.58, 9.2, 43.31], [-1.24, 7.9, 41.71], [1.05, 8.66, 41.3], [-1.69, 2.49, 40.93], [-0.7, 9.83, 39.77], [0.0, 1.31, 39.44], [1.9, 8.95, 39.06], [-1.19, 2.65, 37.54], [-0.63, 8.1, 37.54], [0.53, 10.24, 37.54], [1.9, 8.95, 36.01], [-2.1, 7.61, 35.64], [-0.7, 9.83, 35.31], [-1.65, 2.52, 34.15], [1.06, 8.64, 33.8], [-1.22, 7.9, 33.36], [-0.19, 10.07, 31.96], [2.55, 9.17, 31.99], [-2.65, 9.22, 31.86], [-1.33, 7.97, 30.31], [0.94, 8.77, 30.24], [-2.02, 2.36, 29.68], [3.2, 7.62, 45.3], [2.11, 5.51, 44.99], [-0.2, 4.74, 44.82], [0.89, 6.86, 43.23], [-4.78, 10.22, 43.1], [-1.53, 6.05, 43.31], [-0.19, 4.75, 41.71], [2.1, 5.51, 41.3], [3.57, 7.75, 40.93], [0.35, 6.68, 39.77], [-3.15, 10.76, 39.44], [-5.45, 10.0, 39.06], [-4.35, 12.11, 37.54], [0.42, 4.94, 37.54], [1.58, 7.08, 37.54], [-5.45, 10.0, 36.01], [-1.05, 4.46, 35.64], [0.35, 6.68, 35.31], [3.59, 7.77, 34.17], [2.1, 5.49, 33.78], [-0.12, 4.72, 33.31], [0.87, 6.86, 31.77], [-4.84, 10.26, 31.98], [-1.53, 6.07, 31.81], [-0.25, 4.72, 30.31], [2.01, 5.5, 30.0], [3.1, 7.65, 29.79], [-4.16, 8.68, 45.3], [-5.25, 6.56, 44.99], [-7.56, 5.79, 44.82], [-6.46, 7.91, 43.23], [-3.73, 7.07, 43.1], [-0.48, 2.9, 43.31], [-7.55, 5.8, 41.71], [-5.26, 6.56, 41.3], [-3.79, 8.8, 40.93], [1.41, 3.53, 39.77], [-2.1, 7.61, 39.44], [-4.4, 6.84, 39.06], [-3.3, 8.95, 37.54], [-6.94, 5.99, 37.54], [-5.78, 8.14, 37.54], [-4.4, 6.84, 36.01], [0.0, 1.31, 35.64], [1.4, 3.53, 35.31], [-3.78, 8.81, 34.12], [-5.29, 6.58, 33.78], [-7.53, 5.79, 33.32], [-6.44, 7.81, 31.68], [-3.74, 6.96, 32.02], [-0.49, 2.84, 31.76], [-7.63, 5.74, 30.13], [-5.25, 6.45, 29.93], [-4.24, 8.61, 29.94], [-3.11, 5.52, 45.3], [-4.2, 3.41, 44.99], [-2.3, 11.05, 44.82], [-5.41, 4.76, 43.23], [-2.68, 3.92, 43.1], [-7.83, 3.95, 43.31], [-2.29, 11.05, 41.71], [-4.21, 3.41, 41.3], [-2.74, 5.65, 40.93], [-5.95, 4.58, 39.77], [-1.05, 4.46, 39.44], [-3.35, 3.69, 39.06], [-2.24, 5.8, 37.54], [-1.68, 11.25, 37.54], [-4.73, 4.98, 37.54], [-3.35, 3.69, 36.01], [-3.15, 10.76, 35.64], [-5.95, 4.58, 35.31], [-2.65, 5.63, 34.19], [-4.21, 3.48, 33.78], [-2.31, 11.11, 33.36], [-5.47, 4.73, 31.72], [-2.67, 3.94, 31.93], [-3.64, 12.32, 31.67], [-2.31, 10.91, 30.11], [-4.19, 3.4, 30.14], [-3.01, 5.58, 29.66]], "largest_force_eV_per_A": 0.032}, "notes_on_the_results": {"warnings": ["Spin–orbit coupling may close or invert PbS's gap, so its edges may be out by a few tenths of an eV.", "The comparison with measurements had no search of the whole zone, and took every spin–orbit shift from r²SCAN, so it doesn't test how the edges of PbS are found here.", "Another pair of endings ties with the first, in this ranking or in the potential's alone, so its values could have come first."], "why_null": "Values of work_of_separation_J_per_m2, other_endings, electron_barrier_eV, hole_barrier_eV and interface_dipole_eV that aren't known to be sound are left out."}, "run_times": ["structure search with the learned potential PET-MAD and D3 (188 atoms): 405 s on 16 vCPUs (AMD EPYC).", "r²SCAN+rVV10 potentials and edges of a bulk crystal in our DFT code (2 atoms): 5 s on 16 vCPUs (AMD EPYC).", "HSE06 band edges of a bulk crystal in our DFT code (2 atoms): 8 s on 16 vCPUs (AMD EPYC).", "r²SCAN+rVV10 relaxation of a slab in our DFT code, 7 runs (80 to 188 atoms): 26 to 722 s each on 16 vCPUs (AMD EPYC, Intel Xeon).", "r²SCAN+rVV10 single point of a slab in our DFT code, 3 runs (188 atoms): 365 to 466 s each on 60 vCPUs (Intel Xeon).", "r²SCAN+rVV10 single point of a slab in our DFT code, 4 runs (80 to 108 atoms): 62 to 211 s each on 16 vCPUs (AMD EPYC, Intel Xeon).", "HSE06 band edges of PbS, at listed points and over the zone, in our DFT code (2 atoms): 9 s on 16 vCPUs (AMD EPYC).", "HSE06 band edges of PbS over the zone, without and with spin–orbit coupling, each started from r²SCAN, in our DFT code (2 atoms): 54 s on 16 vCPUs (Intel Xeon)."]}